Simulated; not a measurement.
{"subject": "Segregation of Ag to the Σ3 (112)[1-10] symmetric tilt boundary of W (bcc)", "series": ["Guests at the Σ3 (112)[1-10] symmetric tilt boundary of W (bcc), in which the guest changes", "Ag at the grain boundaries of W (bcc), in which the boundary changes", "Ag at the Σ3 (112)[1-10] symmetric tilt boundary of bcc metals, in which the host changes"], "method": "Plane-wave PAW r²SCAN, at a cutoff of 420 eV, with no spin–orbit coupling, zero-point energy or entropy. The periodic cell has 120 sites and one guest for every 0.74 nm² of the boundary, 9.0 Å from its images. Its size is fixed, and its second boundary, whose atoms are held, is 13.0 Å away. The learned potential PET-MAD proposed forms at the boundary from 18 starts. r²SCAN relaxed 3 of those forms, mostly the likeliest to be lowest. The perfect crystal, in a cell of 128 sites, was searched likewise. The starts had the guest both on sites and in holes, and an atom that it replaces goes to the perfect crystal. A guest beside a vacancy wasn't tried, and a large one may lie lower there. Relaxations ran to 0.015 eV/Å, looser than the program's default, on 6 k-points with a Gaussian smearing of 0.25 eV. Each energy is a single point on 30 k-points, at a smearing of 0.15 eV, with a search for lower electronic states, extrapolated to no smearing. In those the program solves a few k-points and interpolates to the rest, which isn't its default, and the search's trials take a coarser mesh. The other cells' meshes are about as dense. The other methods are such single points on r²SCAN's lowest structures, scaled to their own volume of W: PBEsol (330 eV, lengths × 0.9952) and RPBE (330 eV, lengths × 1.0091). Neighbours are an element's atoms up to 1.25 times as far as its nearest. A segregation energy is a form's energy less that of the guest's lowest form in the perfect crystal, so a negative one means that the boundary binds it. Whether the guest would dissolve or precipitate isn't tested.", "known_errors": "In our tests on 14 cases in metals, twice the area moved the lowest segregation energy by 0.04 eV on average (6% of the mean size, and at most 0.20 eV), and the change in the work of separation by 0.05 eV on average (5% of the mean size, and at most 0.39 eV). Harder searches on other potentials found a form over 0.05 eV lower, in the bulk or at the boundary, in none of 40 random cases, and on the faces in 1 of 40.", "lab_check": "This sort missed its lab check, of segregation energies in metals. Differences between guests' enthalpies in one metal were off by 0.43 eV, or 139% of their measured size. The median of three of our higher-energy boundaries stood for a polycrystal. Ours is the lowest site's energy at 0 K, while a measurement is made hot, and averages over many sites.", "clean_boundary": {"method": "r²SCAN", "crystal": "bcc", "sigma": 3, "disorientation_deg": 60.0, "energy_J_m2": 0.831, "excess_volume_A": 0.09, "work_of_separation_J_m2": 6.65, "roomiest_hole_radius_A": 1.97, "roomiest_hole_radius_in_the_bulk_A": 1.77, "repeat_in_coincidence_cells": 1, "found_by": "A search of 3,727 trials on interatomic potentials, ranked by the learned PET-MAD, varied the grains' slide, the boundary's number of atoms and its repeat, at the crystal's composition. r²SCAN relaxed the lowest candidates, and this is the lowest of those that ended soundly, or the simplest that ties with it."}, "in_the_perfect_crystal": [{"form": "in place of W", "r²SCAN": {"site_without_the_guest": {"neighbours": "14 W at a mean 2.92 Å", "Voronoi_volume_A3": 15.9}, "guest_to_neighbours_A": {"W": [2.79, 2.79, 2.79, 2.79, 2.79, 2.79, 2.79, 2.79, 3.14, 3.14, 3.14, 3.14, 3.14, 3.14]}, "guest_Voronoi_volume_A3": 16.4, "largest_move_of_the_host_A": 0.04, "guest_Bader_charge_e": -0.5}}], "at_the_boundary": [{"form": "in place of W, 1.4 Å from the plane", "such_places_per_nm2": 16.26, "r²SCAN": {"site_without_the_guest": {"neighbours": "13 W at a mean 2.91 Å", "Voronoi_volume_A3": 16.2}, "guest_to_neighbours_A": {"W": [2.71, 2.76, 2.76, 2.78, 2.78, 2.81, 2.84, 2.84, 3.11, 3.14, 3.14, 3.14, 3.15]}, "guest_Voronoi_volume_A3": 16.6, "largest_move_of_the_host_A": 0.08, "guest_Bader_charge_e": -0.55, "segregation_energy_eV": -0.55}}, {"form": "in place of W, on the plane (the roomiest site)", "such_places_per_nm2": 8.13, "r²SCAN": {"site_without_the_guest": {"neighbours": "14 W at a mean 2.96 Å", "Voronoi_volume_A3": 16.5}, "guest_to_neighbours_A": {"W": [2.76, 2.79, 2.79, 2.84, 2.84, 2.84, 2.84, 2.88, 3.1, 3.1, 3.11, 3.11, 3.26, 3.27]}, "guest_Voronoi_volume_A3": 16.9, "largest_move_of_the_host_A": 0.13, "guest_Bader_charge_e": -0.51, "segregation_energy_eV": -0.2}}, {"form": "in place of W, 2.6 Å from the plane (the tightest site)", "such_places_per_nm2": 16.26, "r²SCAN": {"site_without_the_guest": {"neighbours": "14 W at a mean 2.93 Å", "Voronoi_volume_A3": 15.9}, "guest_to_neighbours_A": {"W": [2.77, 2.77, 2.77, 2.79, 2.79, 2.8, 2.8, 2.81, 3.1, 3.1, 3.15, 3.15, 3.15, 3.21]}, "guest_Voronoi_volume_A3": 16.4, "largest_move_of_the_host_A": 0.06, "guest_Bader_charge_e": -0.51, "segregation_energy_eV": -0.01}}], "lowest_form": {"segregation_energy_eV": {"r²SCAN": -0.55, "PBEsol": -0.48, "RPBE": -0.47}, "agreement": "The methods agree on the sign. In r²SCAN, PBEsol and RPBE the boundary binds the guest. They span 0.08 eV, or 15% of the largest."}, "cohesion": {"method": "The cell is parted at the weakest cut that was found for the clean boundary (others may be as weak) by 13 Å of vacuum, with a dipole correction, and relaxed. The change in the work of separation is the guest's energy on the faces less that in its lowest form at the boundary (Rice and Wang's measure), so a positive one strengthens it and a negative one embrittles it. This is ideal brittle parting, with no plasticity, and it matters only as far as the guest gathers there. r²SCAN relaxed 2 of the potential's forms on the faces.", "lab_check": "This sort passed its lab check, of the sign of a guest's effect on cohesion in metals. Most of those measurements are loose, and the size of the change is unchecked.", "with_the_guest_in_its_lowest_form_on_or_just_under_either_face": {"form": "added, 1.5 Å beyond the outermost plane of a face", "r²SCAN": {"guest_to_neighbours_A": {"W": [2.72, 2.92, 2.92, 3.13, 3.13, 3.32]}, "largest_move_of_the_host_A": 0.04, "guest_Bader_charge_e": -0.26, "change_in_work_function_eV": -0.09, "segregation_energy_eV": -2.91}, "change_in_work_of_separation_eV_per_guest": {"r²SCAN": -2.36, "PBEsol": -2.2, "RPBE": -2.47}, "at_this_coverage": {"r²SCAN": {"J_m2": -0.51, "percent_of_the_clean_work": -7.7}}, "agreement": "The methods agree on the sign. In r²SCAN, PBEsol and RPBE it lowers the work of separation of the boundary. They span 0.27 eV, or 11% of the largest."}, "with_the_guest_left_where_that_cut_finds_it": {"form": "in place of W, 0.3 Å beyond the outermost plane of a face", "r²SCAN": {"site_without_the_guest": {"neighbours": "8 W at a mean 2.82 Å"}, "guest_off_that_site_A": 0.32, "guest_to_neighbours_A": {"W": [2.81, 2.81, 2.88, 2.88, 2.89, 3.1, 3.1, 3.38]}, "largest_move_of_the_host_A": 0.14, "guest_Bader_charge_e": -0.42, "change_in_work_function_eV": 0.01, "segregation_energy_eV": -2.28}, "change_in_work_of_separation_eV_per_guest": {"r²SCAN": -1.73, "PBEsol": -1.69, "RPBE": -1.8}, "at_this_coverage": {"r²SCAN": {"J_m2": -0.38, "percent_of_the_clean_work": -5.6}}, "agreement": "The methods agree on the sign. In r²SCAN, PBEsol and RPBE it lowers the work of this parting, which isn't the easiest. They span 0.11 eV, or 6% of the largest."}}, "structure": {"about": "The lowest form at the boundary, relaxed in r²SCAN, in Å, from the guest outwards. The boundary is normal to z.", "cell": [[8.963, 0.0, 0.0], [4.482, 8.233, 0.0], [0.0, 0.0, 26.052]], "atoms": "Ag 0.00 0.00 0.00; W 0.00 -0.06 2.71; W -2.26 0.90 -1.29; W 2.27 0.90 -1.29; W 0.00 2.78 -0.02; W 0.00 -0.95 -2.62; W 0.00 -2.81 0.00; W -2.26 -1.01 1.39; W 2.27 -1.01 1.39; W 0.00 1.79 -2.55; W 2.23 1.76 1.33; W -2.23 1.76 1.33; W -2.21 -1.84 -1.26; W 2.21 -1.84 -1.26; W 0.00 2.69 2.72; W 0.00 -2.80 2.73; W -2.24 3.64 -1.28; W 2.24 3.64 -1.28; W -2.24 -0.02 -3.87; W 2.24 -0.02 -3.87; W -4.48 -0.02 -0.03; W 0.00 -3.68 -2.57; W -2.24 -3.73 1.37; W 2.24 -3.73 1.37; W -2.23 0.85 3.99; W 2.24 0.85 3.99; W -2.24 -1.90 3.98; W 2.24 -1.90 3.98; W -2.23 2.73 -3.87; W 2.24 2.73 -3.86; W -4.48 -0.07 2.71; W 0.00 0.89 -5.16; W 4.48 2.73 0.00; W -4.48 -0.94 -2.57; W -4.48 -2.74 0.00; W -2.24 -2.77 -3.86; W 2.25 -2.77 -3.87; W 0.00 -0.97 5.28; W 0.00 -1.86 -5.16; W 4.48 1.82 -2.59; W 0.00 1.77 5.28; W -2.24 3.59 3.99; W 2.24 3.59 3.99; W 4.48 2.67 2.72; W -4.48 -2.82 2.73; W 0.00 3.63 -5.15; W -4.48 -3.66 -2.57; W 0.00 -3.72 5.28; W 4.48 0.89 -5.16; W -2.24 -0.94 -6.45; W 2.24 -0.95 -6.45; W -2.24 -0.05 6.57; W 2.24 -0.05 6.57; W -4.48 -0.96 5.28; W -2.24 1.80 -6.45; W 2.24 1.80 -6.46; W -4.48 -1.86 -5.16; W 4.48 1.77 5.28; W -2.24 2.69 6.57; W 2.24 2.69 6.57; W -2.24 -2.80 6.57; W 2.24 -2.80 6.57; W 4.48 3.63 -5.16; W 0.00 -0.04 -7.74; W -2.24 -3.69 -6.46; W 2.24 -3.69 -6.46; W -4.48 -3.71 5.29; W 0.00 0.86 7.87; W 0.00 -1.88 7.87; W 0.00 2.71 -7.74; W 0.00 -2.78 -7.74; W 0.00 3.60 7.87; W -4.48 -0.04 -7.74; W 4.48 0.86 7.86; W -4.48 -1.88 7.87; W 4.48 2.70 -7.74; W -2.24 0.89 -9.04; W 2.24 0.89 -9.04; W -4.48 -2.78 -7.74; W -2.24 -0.97 9.16; W 2.24 -0.97 9.16; W -2.24 -1.86 -9.04; W 2.24 -1.86 -9.04; W -2.24 1.78 9.16; W 2.24 1.78 9.16; W 4.48 3.61 7.87; W -2.24 3.63 -9.04; W 2.24 3.63 -9.04; W -2.24 -3.71 9.16; W 2.24 -3.71 9.16; W 0.00 -0.95 -10.30; W 0.00 -0.05 10.45; W 0.00 1.79 -10.30; W 0.00 2.69 10.45; W 0.00 -2.80 10.45; W 0.00 -3.70 -10.30; W -4.48 -0.95 -10.30; W -4.48 -0.05 10.45; W 4.48 1.79 -10.30; W 4.48 2.69 10.45; W -4.48 -2.80 10.45; W -4.48 -3.70 -10.30; W -2.24 -0.02 -11.67; W 2.24 -0.02 -11.67; W -2.24 0.88 11.75; W 2.24 0.88 11.75; W -2.24 -1.87 11.75; W 2.24 -1.87 11.75; W -2.24 2.73 -11.67; W 2.24 2.73 -11.67; W -2.24 -2.76 -11.67; W 2.24 -2.76 -11.67; W -2.24 3.62 11.75; W 2.24 3.62 11.75; W 0.00 -0.95 13.01; W 0.00 1.79 13.01; W 0.00 -3.70 13.01; W -4.48 -0.95 13.01; W 4.48 1.79 13.01; W -4.48 -3.70 13.01"}, "run_times": ["relaxations with the learned potential PET-MAD, which propose the guest's sites, 3 runs (120 to 128 atoms): 61 to 170 s each on 16 vCPUs (AMD EPYC, Intel Xeon).", "r²SCAN relaxation, 13 runs (120 to 129 atoms): 121 to 995 s each on 8 vCPUs (AMD EPYC, AMD EPYC 9755, Intel Xeon, Intel Xeon 6975P-C).", "r²SCAN single point, with a search for lower electronic states, in the DFT code, 7 runs (120 to 128 atoms): 279 to 1,079 s each on 16 vCPUs (AMD EPYC, Intel Xeon, Intel Xeon 6975P-C, Intel Xeon Platinum 8488C).", "PBEsol stresses of the perfect crystal, for its lattice, in the DFT code (1 atoms): 4 s on 16 vCPUs (AMD EPYC).", "PBEsol single point, with a search for lower electronic states, in the DFT code, 3 runs (120 to 128 atoms): 85 to 225 s each on 16 vCPUs (AMD EPYC, AMD EPYC 9755).", "RPBE stresses of the perfect crystal, for its lattice, in the DFT code (1 atoms): 5 s on 16 vCPUs (AMD EPYC).", "RPBE single point, with a search for lower electronic states, in the DFT code, 3 runs (120 to 128 atoms): 82 to 226 s each on 16 vCPUs (AMD EPYC, AMD EPYC 9755).", "PBEsol single point, with a search for lower electronic states, in the DFT code, 3 runs (120 to 121 atoms): 27 to 36 s each on one H100.", "RPBE single point, with a search for lower electronic states, in the DFT code, 3 runs (120 to 121 atoms): 20 to 47 s each on one H100.", "r²SCAN single point, with a search for lower electronic states, in the DFT code, 2 runs (120 to 121 atoms): 73 to 109 s each on one H100.", "PBEsol single point, with a search for lower electronic states, in the DFT code (120 atoms): 29 s on one H200.", "RPBE single point, with a search for lower electronic states, in the DFT code (120 atoms): 32 s on one H200."]}